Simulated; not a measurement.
{"series": "Adsorption of single atoms on hydroxylated α-Al₂O₃(0001), with 15.3 bridging OH per nm²", "what_changes": "the element", "about": "These values are gathered from the members' own records, and the series may have further members that aren't given here. A pair of members is compared in the methods that have both. The methods disagree on it if two put it in opposite orders, each by more than any stated margin, and it's otherwise too close to tell if one is within that margin. Signs are counted likewise. A percentage is null where the mean size is within the margin. Agreement between methods doesn't show that they're right.", "quantities": [{"quantity": "adsorption energy, in eV", "methods_and_checks": ["Plane-wave PAW DFT, with one adsorbate in a periodic slab's cell. A learned potential proposed the poses, r²SCAN+rVV10 relaxed the best, and the other functionals took its lowest structure, which they relaxed again on metals and left as it was elsewhere, so another form may be lower in them. Each value is for the lowest structure found in which the adsorbate stays whole, counted from the clean slab and the free adsorbate, and is negative for binding. A member that reacted in every start, or in effect in its lowest structure, is missing. Reactions weren't searched for and no barrier was calculated, so a member with no remark on a lower product may be only metastable too. Members can also differ in their cell, as each one's coverage shows, and unlike surfaces in their slab's thickness and in how fully they're ended."], "members": [{"member": "H", "note": "0.7 per nm²; no bond to the surface; its class is unchecked against measurements", "r²SCAN+rVV10": -0.16, "rev-vdW-DF2": -0.19, "RPBE-D3": -0.12, "HSE06-D3": -0.04, "ωB97M-V": 0.03}, {"member": "N", "note": "0.7 per nm²; no bond to the surface; the search also met a lower product of a reaction, at -1.92 eV in r²SCAN+rVV10; its class is unchecked against measurements", "r²SCAN+rVV10": -0.11, "rev-vdW-DF2": -0.12, "RPBE-D3": -0.13, "HSE06-D3": -0.09, "ωB97M-V": -0.09}, {"member": "O", "note": "0.7 per nm²; O bonded to the surface's O at 1.48 Å, hydrogen-bonded; its class is unchecked against measurements", "r²SCAN+rVV10": -1.16, "rev-vdW-DF2": -1.59, "RPBE-D3": -1.23, "HSE06-D3": -1.0, "ωB97M-V": -1.08}, {"member": "F", "note": "0.7 per nm²; F partly bonded to the surface's O at 2.05 Å, hydrogen-bonded; the search also met a lower product of a reaction, at -1.84 eV in r²SCAN+rVV10; its class is unchecked against measurements", "r²SCAN+rVV10": -1.38, "rev-vdW-DF2": -1.71, "RPBE-D3": -1.48, "HSE06-D3": -1.02, "ωB97M-V": -0.89}, {"member": "S", "note": "0.7 per nm²; S bonded to the surface's O at 1.79 Å, hydrogen-bonded; its class is unchecked against measurements", "r²SCAN+rVV10": -1.53, "rev-vdW-DF2": -1.72, "RPBE-D3": -1.5, "HSE06-D3": -1.6, "ωB97M-V": -1.57}, {"member": "Cl", "note": "0.7 per nm²; Cl partly bonded to the surface's O at 2.36 Å, hydrogen-bonded; its class is unchecked against measurements", "r²SCAN+rVV10": -1.1, "rev-vdW-DF2": -1.17, "RPBE-D3": -1.08, "HSE06-D3": -0.94, "ωB97M-V": -0.72}, {"member": "Br", "note": "0.7 per nm²; Br partly bonded to the surface's O at 2.47 Å, hydrogen-bonded; its class is unchecked against measurements", "r²SCAN+rVV10": -0.99, "rev-vdW-DF2": -1.02, "RPBE-D3": -0.97, "HSE06-D3": -0.88, "ωB97M-V": -0.65}, {"member": "I", "note": "0.7 per nm²; I partly bonded to the surface's O at 2.63 Å, hydrogen-bonded; its class is unchecked against measurements", "r²SCAN+rVV10": -0.86, "rev-vdW-DF2": -0.88, "RPBE-D3": -0.85, "HSE06-D3": -0.86, "ωB97M-V": -0.63}], "agreement": {"margin": 0.05, "all methods": {"on_each_member's_sign": {"agree": 7, "disagree": 0, "too_close_to_tell": 1}, "on_each_pair's_order": {"agree": 24, "disagree": 2, "too_close_to_tell": 2}}, "rev-vdW-DF2 against r²SCAN+rVV10": {"on_each_member's_sign": {"agree": 8, "disagree": 0}, "on_each_pair's_order": {"agree": 26, "disagree": 0, "too_close_to_tell": 2}, "mean_difference": -0.139, "mean_absolute_difference_as_percent_of_the_mean_size": 15.2, "mean_absolute_difference_in_changes_between_members_as_percent_of_their_mean_size": 29.4}, "RPBE-D3 against r²SCAN+rVV10": {"on_each_member's_sign": {"agree": 8, "disagree": 0}, "on_each_pair's_order": {"agree": 26, "disagree": 0, "too_close_to_tell": 2}, "mean_difference": -0.00875, "mean_absolute_difference_as_percent_of_the_mean_size": 4.3, "mean_absolute_difference_in_changes_between_members_as_percent_of_their_mean_size": 9.4}, "HSE06-D3 against r²SCAN+rVV10": {"on_each_member's_sign": {"agree": 7, "disagree": 0, "too_close_to_tell": 1}, "on_each_pair's_order": {"agree": 25, "disagree": 0, "too_close_to_tell": 3}, "mean_difference": 0.107, "mean_absolute_difference_as_percent_of_the_mean_size": 13.7, "mean_absolute_difference_in_changes_between_members_as_percent_of_their_mean_size": 24.9}, "ωB97M-V against r²SCAN+rVV10": {"on_each_member's_sign": {"agree": 7, "disagree": 0, "too_close_to_tell": 1}, "on_each_pair's_order": {"agree": 25, "disagree": 1, "too_close_to_tell": 2}, "mean_difference": 0.211, "mean_absolute_difference_as_percent_of_the_mean_size": 24.3, "mean_absolute_difference_in_changes_between_members_as_percent_of_their_mean_size": 37.1}}}]}